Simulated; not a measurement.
{"formula": "FrCrP2S7", "space_group": "C2", "property": "relaxed structure and formation energy", "method": {"name": "r²SCAN+rVV10", "program": "dft", "known_error": "On compounds with a large volume per atom in our tests, it missed measured formation enthalpies by 0.06 eV per atom and volumes by 1.7% on average."}, "notes": ["DFT took every step of the relaxation. No distortion of lower symmetry was looked for, except any that an order of spins or orbitals brings, so the crystal may be unstable against one.", "The values with spin–orbit coupling rest on a further run, with no atom moved and the spins started along c. All the others leave it out.", "The hull is built from a list of measured and predicted phases of these elements, in the same method. Most of those were relaxed by a learned potential and then loosely by DFT, which in a few left the potential's cell as it was.", "A label such as S1 counts that element's sites, in the structure's order.", "Our list of phases has no other structure of this formula, so none was compared.", "Nearly all the compounds of Fr from which the hull is built are copies of like elements' compounds, so a missing competing phase is likelier than usual.", "Francium has no stable isotope, so this crystal is radioactive.", "Its gap is called direct or indirect in the zone of the magnetic cell, which is twice as large as the crystal's primitive cell and folds its bands.", "Without a U, the gap in r²SCAN+rVV10 of a compound with moments on an open d shell can be several times too narrow.", "r²SCAN+rVV10 can choose the wrong magnetic order, or give one to a crystal that really has none."], "values": {"formation_energy_eV_per_atom": -0.736, "energy_above_hull_meV_per_atom": 0, "band_gap_eV": 2.15, "gap_is_direct": false, "least_direct_gap_eV": 2.17, "density_g_per_cm3": 3.34, "volume_Å3_per_atom": 25.39, "magnetic_order": "antiferromagnetic", "kind_of_order_is_decided_in_this_method": true, "net_moment_μB_per_formula_unit": 0.0, "formation_energy_with_spin_orbit_eV_per_atom": -0.736, "band_gap_with_spin_orbit_eV": 2.14, "dimensions_of_bonding": 3, "is_polar": true, "nearest_neighbours_Å": {"P–S": 2.01, "Cr–S": 2.41, "Fr–S": 3.57}, "neighbours": {"Fr": "12 S at 3.57 to 4.17 Å [2 more S at 4.62 Å]", "Cr": "6 S (2 at 2.41, 2 at 2.43 and 2 at 2.44 Å) [CrS₆ octahedron, angles 83 to 104°]", "P": "4 S at 2.01 to 2.15 Å", "S1": "2 P at 2.15 Å (108° apart) and 2 Fr at 3.57 Å", "S2": "1 P at 2.01 Å, 1 Cr at 2.43 Å (P–S–Cr 115°) and 1 Fr at 3.58 Å", "S3": "1 P at 2.03 Å, 1 Cr at 2.41 Å (P–S–Cr 86°) and 2 Fr at 3.70 and 4.17 Å", "S4": "1 P at 2.02 Å, 1 Cr at 2.44 Å (P–S–Cr 86°) and 2 Fr at 3.75 and 4.16 Å"}, "shortest_distances_of_other_pairs_Å": {"Fr–P": 4.24}, "lowest_mixture_of_other_formulas": [{"formula": "CrPS4", "space_group": "C2/m", "share_of_atoms": 0.545, "formation_energy_eV_per_atom": -0.625}, {"formula": "Fr2P2S6", "space_group": "Immm", "share_of_atoms": 0.455, "formation_energy_eV_per_atom": -0.819, "structure_is_by_analogy": true}], "energy_above_that_mixture_meV_per_atom": -22}, "structure": {"cell": {"a": 8.615, "b": 9.529, "c": 6.861, "beta": 97.36}, "sites": [["Fr", "2a", 0, 0, 0], ["Cr", "2b", 0, 0.4118, 0.5], ["P", "4c", 0.1998, 0.7617, 0.5735], ["S", "2b", 0, 0.8948, 0.5], ["S", "4c", 0.1374, 0.588, 0.7118], ["S", "4c", 0.1593, 0.3841, 0.2377], ["S", "4c", 0.1832, 0.2402, 0.6619]], "relaxed_in": "r²SCAN+rVV10", "before_relaxation": {"source": "a guess, made by putting other elements into another crystal's structure, with its cell estimated from like compounds, by learned potentials and a fit to DFT's volumes", "space_group": "C2", "cell": {"a": 8.645, "b": 9.714, "c": 7.058, "beta": 97.05}, "sites": [["Fr", "2a", 0, 0, 0], ["Cr", "2b", 0, 0.3966, 0.5], ["P", "4c", 0.2, 0.7454, 0.5718], ["S", "2b", 0, 0.8753, 0.5], ["S", "4c", 0.1424, 0.5712, 0.7028], ["S", "4c", 0.1614, 0.3669, 0.2439], ["S", "4c", 0.1823, 0.2284, 0.6584]]}}, "notes_on_the_results": {"notes": ["Through its 6 S, Cr shares edges with 2 P, and corners with 2 P. Through its 4 S, P shares an edge with 1 Cr, and corners with 1 Cr and 1 P (P–S–P 108°). That count leaves out Fr.", "The formation energy is relative to bcc Fr (a calculated form, as the solid has never been made), antiferromagnetic bcc Cr, black P (measured enthalpies usually start from red P or else from white P, which lies higher) and orthorhombic S₈.", "The relaxed crystal is itself among the listed phases, one built by analogy with a form of CsCrP₂S₇."]}, "run_times": {"relaxation_and_ground_state": ["r²SCAN+rVV10 single point, 6 runs (11 atoms): from 33 s (36 k-points, light settings) to 86 s (36 k-points, spin-polarised) on 4 vCPUs (Intel Xeon), summing to 5.1 min.", "r²SCAN+rVV10 single point, 8 runs (spin-polarised): from 16 s (22 atoms, 18 k-points, light settings) to 57 s (11 atoms, 144 k-points) on 16 vCPUs (Intel Xeon), summing to 4.7 min.", "r²SCAN+rVV10 relaxation (11 atoms, 36 k-points, spin-polarised, 8 steps): 1.8 min on 16 vCPUs (Intel Xeon).", "r²SCAN+rVV10 single point with band energies, 3 runs (22 atoms, spin-polarised): from 46 s (12 k-points, bands at 13 k-points) to 2.5 min (72 k-points, bands at 44 k-points) on 16 vCPUs (Intel Xeon), summing to 5.7 min.", "r²SCAN+rVV10+SOC single point with band energies (22 atoms, 12 k-points, bands at 13 k-points): 3.9 min on 16 vCPUs (Intel Xeon).", "Together these used 4.6 vCPU-hours."]}}